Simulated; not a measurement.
{"series": "Ordered monolayers: R = biphenyl-4-yl; bare rutile TiO₂(110); 3.49 molecules per nm²", "what_changes": "the head", "about": "These values are gathered from the members' own records, and the series may have further members that aren't given here. A pair of members is compared in the methods that have both. The methods disagree on it if two put it in opposite orders, each by more than any stated margin, and it's otherwise too close to tell if one is within that margin. Signs are counted likewise. A percentage is null where the mean size is within the margin. Agreement between methods doesn't show that they're right.", "quantities": [{"quantity": "the energy of the equation, per molecule, in eV", "methods_and_checks": ["Plane-wave PAW DFT in VASP 6.6.1, at 0 K with no vibrations. rev-vdW-DF2 relaxed the structures, and r²SCAN+rVV10, optB88-vdW and BEEF-vdW are single points on those. These calculations missed our marks against measured monolayers, as their changes of work function are off by 69 to 87%, mostly too negative, and their energies are unchecked. A second, harder search of 55 random layers found a packing over 0.1 eV lower for 3 of them, by up to 0.3 eV (16%). It moved their changes of work function, which depend strongly on the packing, by about 0.14 eV (12%) on average, and by up to 1.6 eV."], "members": [{"member": "R–COOH → RCOO* + H*", "rev-vdW-DF2": -2.13, "r²SCAN+rVV10": -2.35, "optB88-vdW": -2.51, "BEEF-vdW": -1.61}, {"member": "R–PO(OH)₂ → RPO₃H* + H*", "note": "Protons moved as it relaxed. In each cell the molecules have given 1 to the face, where by the equation they give 2. The values are of the relaxed structure.", "rev-vdW-DF2": -2.98, "r²SCAN+rVV10": -3.27, "optB88-vdW": -3.4, "BEEF-vdW": -2.23}, {"member": "R–SH → RS* + H*", "rev-vdW-DF2": -1.3, "r²SCAN+rVV10": -1.44, "optB88-vdW": -1.62, "BEEF-vdW": -0.7}], "agreement": {"margin": 0.1, "all methods": {"on_each_member's_sign": {"agree": 3, "disagree": 0}, "on_each_pair's_order": {"agree": 3, "disagree": 0}}, "r²SCAN+rVV10 against rev-vdW-DF2": {"on_each_member's_sign": {"agree": 3, "disagree": 0}, "on_each_pair's_order": {"agree": 3, "disagree": 0}, "mean_difference": -0.217, "mean_absolute_difference_as_percent_of_the_mean_size": 10.1, "mean_absolute_difference_in_changes_between_members_as_percent_of_their_mean_size": 8.9}, "optB88-vdW against rev-vdW-DF2": {"on_each_member's_sign": {"agree": 3, "disagree": 0}, "on_each_pair's_order": {"agree": 3, "disagree": 0}, "mean_difference": -0.373, "mean_absolute_difference_as_percent_of_the_mean_size": 17.5, "mean_absolute_difference_in_changes_between_members_as_percent_of_their_mean_size": 6.0}, "BEEF-vdW against rev-vdW-DF2": {"on_each_member's_sign": {"agree": 3, "disagree": 0}, "on_each_pair's_order": {"agree": 3, "disagree": 0}, "mean_difference": 0.623, "mean_absolute_difference_as_percent_of_the_mean_size": 29.2, "mean_absolute_difference_in_changes_between_members_as_percent_of_their_mean_size": 13.7}}}, {"quantity": "the change of work function, in eV", "methods_and_checks": ["Plane-wave PAW DFT in VASP 6.6.1, at 0 K with no vibrations. rev-vdW-DF2 relaxed the structures, and r²SCAN+rVV10, optB88-vdW and BEEF-vdW are single points on those. These calculations missed our marks against measured monolayers, as their changes of work function are off by 69 to 87%, mostly too negative, and their energies are unchecked. A second, harder search of 55 random layers found a packing over 0.1 eV lower for 3 of them, by up to 0.3 eV (16%). It moved their changes of work function, which depend strongly on the packing, by about 0.14 eV (12%) on average, and by up to 1.6 eV."], "members": [{"member": "R–COOH → RCOO* + H*", "rev-vdW-DF2": -1.73, "r²SCAN+rVV10": -1.74, "optB88-vdW": -1.74, "BEEF-vdW": -1.63}, {"member": "R–PO(OH)₂ → RPO₃H* + H*", "note": "Protons moved as it relaxed. In each cell the molecules have given 1 to the face, where by the equation they give 2. The values are of the relaxed structure.", "rev-vdW-DF2": -1.79, "r²SCAN+rVV10": -1.82, "optB88-vdW": -1.79, "BEEF-vdW": -1.74}, {"member": "R–SH → RS* + H*", "rev-vdW-DF2": -0.83, "r²SCAN+rVV10": -0.76, "optB88-vdW": -0.84, "BEEF-vdW": -0.74}], "agreement": {"margin": 0.3, "all methods": {"on_each_member's_sign": {"agree": 3, "disagree": 0}, "on_each_pair's_order": {"agree": 2, "disagree": 0, "too_close_to_tell": 1}}, "r²SCAN+rVV10 against rev-vdW-DF2": {"on_each_member's_sign": {"agree": 3, "disagree": 0}, "on_each_pair's_order": {"agree": 2, "disagree": 0, "too_close_to_tell": 1}, "mean_difference": 0.01, "mean_absolute_difference_as_percent_of_the_mean_size": 2.5, "mean_absolute_difference_in_changes_between_members_as_percent_of_their_mean_size": 10.4}, "optB88-vdW against rev-vdW-DF2": {"on_each_member's_sign": {"agree": 3, "disagree": 0}, "on_each_pair's_order": {"agree": 2, "disagree": 0, "too_close_to_tell": 1}, "mean_difference": -0.00667, "mean_absolute_difference_as_percent_of_the_mean_size": 0.5, "mean_absolute_difference_in_changes_between_members_as_percent_of_their_mean_size": 1.0}, "BEEF-vdW against rev-vdW-DF2": {"on_each_member's_sign": {"agree": 3, "disagree": 0}, "on_each_pair's_order": {"agree": 2, "disagree": 0, "too_close_to_tell": 1}, "mean_difference": 0.08, "mean_absolute_difference_as_percent_of_the_mean_size": 5.5, "mean_absolute_difference_in_changes_between_members_as_percent_of_their_mean_size": 5.2}}}]}